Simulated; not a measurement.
{"formula": "RbAu2Tl2", "space_group": "C2/m", "property": "orbital make-up of the electronic states", "method": {"name": "r²SCAN, with Löwdin's projections of the states", "program": "our DFT code", "known_error": "In our tests on 61 crystals, our DFT code and VASP agreed within 0.05 eV on a centre and 1 point on a share nine times in ten, but another choice of orbitals often changes a share by 10 to 60% of itself, and typically moves a centre by 0.1 eV, or by 0.3 for an early metal's d and 0.7 for a metal's p."}, "notes": ["Our DFT code projects the states on free atoms' orbitals, made orthogonal by Löwdin's method, and our own script averages over energy, so counts and shares are approximate.", "A shell's centre is the mean energy of the middle 80% of its filled states, over all its element's atoms, and its marks are the means around their 10% and 90% points. Its count includes its share of the bonds, so a formally empty shell has one too.", "Energies are from the Fermi level, and states are counted down to −12 eV, or −17 for Rb 4p, Tl 6s and Tl 6p. A shell may have gaps between its marks, so its centre is a mean and needn't be a level. Weight in a distant band can pull a mark far out, and the centre too.", "Densities of states are of both spins, and are converged to about 5%, except beside narrow peaks and in dips. Those at the Fermi level are averaged over about 0.1 eV, so beside a steep edge they take in its tail.", "The empty d shell of Rb isn't projected on, though those of Ca, Sr and Ba are. So the other atoms' figures take in part of that weight, and can read up to about a fifth higher than they would beside one of those three.", "The rest of the states lies in shells that aren't named, such as most elements' outer s, or in no orbital, as between the atoms. Most metals' empty p shells aren't projected on, so their neighbours' counts and shares take in part of that weight.", "These states are calculated without spin–orbit coupling, which would split Au 5d, Rb 4p and Tl 6p."], "caution": "The crystal's structure or ground state is in some doubt; see the notes after the results.", "structure": {"cell": {"a": 12.175, "b": 4.72, "c": 5.466, "beta": 108.26}, "sites": [["Rb", "2a", 0, 0, 0], ["Au", "4i", 0.2562, 0, 0.8555], ["Tl", "4i", 0.3545, 0, 0.4312]], "relaxed_in": "r²SCAN", "starting_structure": "a guess, made by putting other elements into another crystal's structure, and relaxing or resizing it with learned potentials"}, "values": {"filled_shells": {"Rb 4p": {"electrons_per_atom": 6.0, "centre_eV": -12.31, "lower_mark_eV": -12.4, "upper_mark_eV": -12.0}, "Au 5d": {"electrons_per_atom": 9.7, "centre_eV": -4.31, "lower_mark_eV": -5.4, "upper_mark_eV": -3.3}, "Tl 6s": {"electrons_per_atom": 1.7, "centre_eV": -6.22, "lower_mark_eV": -8.2, "upper_mark_eV": -1.8}, "Tl 6p": {"electrons_per_atom": 1.8, "centre_eV": -2.7, "lower_mark_eV": -6.8, "upper_mark_eV": -0.3}}, "states_at_the_fermi_level_per_eV_per_atom": 0.4, "mean_states_per_eV_per_atom_in_ranges_from_the_fermi_level": {"−1.5 to 0 eV": 0.3, "−0.3 to 0 eV": 0.35, "0 to 0.3 eV": 0.41, "0 to 1.5 eV": 0.43}, "shares_at_the_fermi_level_percent": {"Tl 6p": 69, "Tl 6s": 7, "Au 5d": 7, "the rest": 16}, "states_at_the_fermi_level_per_eV_per_atom_of_its_element": {"Au 5d": 0.07, "Tl 6s": 0.073, "Tl 6p": 0.68}}, "ground_state": {"method": "r²SCAN", "program": "our DFT code", "energy_above_hull_meV_per_atom": 0, "magnetic_order": "none"}, "notes_on_the_results": {"notes": ["Within 1.5 eV of the Fermi level the density of states, per eV and atom and averaged over about 0.1 eV, is highest (0.52) at +0.55 eV. Within 1.5 eV of the Fermi level it is lowest (0.23) at −1.00 eV.", "The remaining notes are on the crystal's structure and ground state.", "Learned potentials relaxed some other structures of this formula and put them higher, and DFT didn't calculate them, so one may still be lower."]}, "run_times": {"this_property": ["Our DFT code, r²SCAN single point with density of states (5 atoms, 448 k-points, 2,925-point k-mesh for the density of states): 13 s on 16 vCPUs (AMD EPYC)."]}}